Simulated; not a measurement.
{"material": "P4₂/mnm IrO₂(110) on Pmn2₁ Cu₂HgSiS₄(110)", "family": "metals on semiconductors and insulators", "design": {"substrate": "Cu2HgSiS4", "film": "IrO2", "fit": 1}, "method": "One abrupt interface between two stoichiometric slabs in vacuum, at 0 K, with the film strained to the substrate. Indices are on the axes of each space group's standard setting. Each crystal was relaxed beforehand in r²SCAN+rVV10 in VASP. The learned potential PET-MAD ranked its faces and endings, and with D3 chose the arrangement, and but for magnetic metals and some other magnets set the film's thinning and inner displacements and each slab's far face, which DFT holds as they are. r²SCAN+rVV10 in our DFT code (PAW, 480 eV, dipole correction) relaxed up to 6 Å on each side of the interface, and the same atoms of each slab alone, for up to three pairs of endings. The values are those of the pair with the highest work of separation less the cost of its two cuts, which is the potential's less what the bare slabs gain in DFT. Band edges are those of the unstrained bulk crystals in HSE06, plus any spin–orbit shift from r²SCAN in VASP, lined up by the atoms' potentials in each slab's middle, and followed to the interface along any field there.", "check_against_measurements": {"summary": "The barriers were compared with published measurements on 249 pairs, whatever face was measured and with a pair's two barriers related by its measured gap, and were 0.45 eV off for electrons and 0.53 for holes (root mean square), with the largest misses on wide gaps. Their differences between two substrates under one metal beat predicting none, though for electrons only narrowly without the gaps of over 5 eV, but those between two metals on one substrate didn't: they were 0.44 eV off against 0.38, though 70% of those measured at 0.2 eV or more had the right sign. The works were compared with those of 62 pairs, mostly from liquid drops on ceramics or glass and then raised by 28% (the median by which the solid metals' calculated surface energies exceed their liquids' measured surface tensions), and were 0.76 J/m² too high on average, most of all on nitrides, SiC and diamond, and their differences were worse than predicting none (1.04 against 0.54 J/m²). The dipole is unchecked. Where two metals' barriers were calculated to differ by 0.65 eV or more, the measured difference was typically a third of that, so a ranking of metals is the calculation's, and may not hold in real contacts. The 25 electron barriers that were calculated at 0.6 eV or less, with 1.5 eV or more for holes, were 0.5 eV too low on average. About a fifth of the library was added after this comparison: most of its magnets, ordered alloys and semimetals, every crystal of over 24 atoms, and those with Pr, Nd or a noble gas. Eleven electron barriers with those metals, seven of them Cr's, were then 0.77 eV off, or 0.43 without Cr on BN, which was 2.2 eV too low. Three more were stopped unfinished.", "properties": {"electron barrier": {"bar": "missed, with an error in a change of substrate of 0.63 eV, against a bar of 0.40 and 1.31 for predicting no change", "least_change_taken_as_resolved": "0.65 eV"}, "hole barrier": {"bar": "missed, with an error in a change of substrate of 0.80 eV, against a bar of 0.40 and 1.71 for predicting no change", "least_change_taken_as_resolved": "0.8 eV"}}, "failed": {"a barrier's change between two metals on one substrate": "an error of 0.44 eV, against a bar of 0.40 and 0.38 for predicting no change", "work of separation": "an error in a change of 1.04 J/m², against a bar of 0.45 and 0.54 for predicting no change"}}, "known_limit": "Against measurements of liquid metals on crystals with a gap, this method's works of separation did worse than predicting no change. They are those of ideal, clean faces, and can be many times the measured ones, above all on diamond, SiC and nitrides.", "warnings": ["Nothing tests how far the two crystals would react in time, or whether this interface could be grown. Other faces, endings or oxygen contents can give very different values."], "substrate": {"formula": "Cu2HgSiS4", "space_group": "Pmn2_1", "lattice_lengths_A": [7.58, 6.42, 6.249], "face": "(110)", "cells_in_the_ending": 1, "outer_planes_before_relaxing": "HgS, CuS at 0.4 Å, CuS at 1.2 Å, SiS at 1.7 Å", "on_the_relaxed_bare_face": "each element's outermost atom lies at a depth of 0.0 Å for S, 0.5 Å for Hg, 1.0 Å for Cu and 1.6 Å for Si", "hse06_gap_eV": 1.64, "r2scan_rvv10_gap_without_spin_orbit_coupling_eV": 0.74, "spin_orbit_coupling_included": true, "bare_ionisation_energy_eV": 5.7, "bare_electron_affinity_eV": 4.06}, "film": {"formula": "IrO2", "space_group": "P4_2/mnm", "lattice_lengths_A": [4.47, 4.47, 3.159], "face": "(110)", "cells_in_the_ending": 1, "outer_planes_before_relaxing": "O, Ir₂O₂ at 1.2 Å, O at 2.4 Å", "on_the_relaxed_bare_face": "each element's outermost atom lies at a depth of 0.0 Å for O and 1.1 Å for Ir", "note": "The lattice lengths are the unstrained crystal's, and the bare levels the strained film's.", "bare_work_function_eV": 6.13}, "fit": "3 cells of IrO₂(110) on 1 of Cu₂HgSiS₄(110), with [1-10] along [001], in 62.1 Å² and 152 atoms; the film is strained by +4.8% and −1.1% in the plane and −1.3% along its normal", "values": {"electron_barrier_eV": 0.86, "hole_barrier_eV": 0.78, "work_of_separation_J_per_m2": 0.96, "shortest_distance_across_A": 1.93, "interface_dipole_eV": 1.21}, "standard_errors": {}, "definitions": {"electron_barrier_eV": "The substrate's conduction edge less the Fermi level.", "hole_barrier_eV": "The Fermi level less the substrate's valence edge.", "work_of_separation_J_per_m2": "The energy to part the interface into two relaxed slabs, with the film still strained.", "shortest_distance_across_A": "The shortest distance between an atom of the substrate and one of the film.", "interface_dipole_eV": "How far joining raises the film's levels against the substrate's, from where a common vacuum level puts them."}, "search": ["the learned potential PET-MAD, with D3's dispersion, relaxed 32 placings, and has a work of separation of 0.87 J/m² for this one", "Cu₂HgSiS₄ ends, before relaxing and in one cell of its face, in HgS, CuS at 0.4 Å, CuS at 1.2 Å, SiS at 1.7 Å", "IrO₂ ends, before relaxing and in one cell of its face, in O, Ir₂O₂ at 1.2 Å, O at 2.4 Å"], "other_endings": [], "bonding": "shortest distance across 1.93 Å (O–Cu, the film's atom first); contacts within 1.17 times their covalent radii and 0.7 Å of both atoms' shortest: O–Cu 1.6 per nm² at 1.93 Å, O–Hg 1.6 per nm² at 2.21 Å, Ir–S 3.2 per nm² at 2.32–2.54 Å", "structure": {"cell_A": [[6.249, 0.0, 0.0], [0.0, 9.933, 0.0], [0.0, 0.0, 50.4]], "symbols": "Hg S Cu S Cu S Si S S Si S Cu S Cu S Hg Hg S Cu S Cu S Si S S Si S Cu S Cu S Hg Hg S Cu S Cu S Si S S Si S Cu S Cu S Hg Hg S Cu S Cu S Si S S Si S Cu S Cu S Hg Hg S Cu S Cu S Si S S Si S Cu S Cu S Hg O Ir Ir O O O O Ir Ir O O O O Ir Ir O O O O Ir Ir O O O O Ir Ir O O O O Ir Ir O O O O Ir Ir O O O O Ir Ir O O O O Ir Ir O O O O Ir Ir O O O O Ir Ir O O O O Ir Ir O O O", "substrate_atoms": 80, "positions_from_the_learned_potential_A": [[0.29, 6.78, 7.54], [2.65, 6.35, 7.03], [3.24, 8.27, 8.02], [5.32, 8.93, 7.52], [0.27, 3.07, 8.82], [2.36, 3.08, 8.14], [3.09, 4.98, 8.62], [5.25, 4.91, 8.72], [2.05, 9.69, 9.23], [6.17, 9.51, 9.39], [5.31, 1.48, 9.76], [3.02, 1.75, 9.83], [2.29, 5.67, 10.52], [0.01, 5.9, 10.53], [5.7, 8.1, 10.95], [3.15, 8.06, 10.97], [0.06, 2.35, 11.99], [2.58, 2.3, 11.99], [3.13, 4.49, 12.29], [5.4, 4.72, 12.36], [0.01, 8.82, 13.04], [2.28, 8.92, 13.25], [3.1, 0.94, 13.56], [5.23, 0.81, 13.71], [2.11, 5.47, 14.08], [6.22, 5.34, 14.23], [5.4, 7.29, 14.54], [3.13, 7.4, 14.76], [2.28, 1.57, 15.44], [0.01, 1.8, 15.51], [5.7, 4.0, 15.82], [3.17, 3.95, 15.87], [0.04, 8.12, 16.82], [2.58, 8.07, 16.87], [3.13, 0.34, 17.19], [5.4, 0.57, 17.26], [0.01, 4.67, 17.94], [2.28, 4.77, 18.15], [3.1, 6.73, 18.46], [5.23, 6.6, 18.61], [2.11, 1.32, 18.98], [6.22, 1.19, 19.13], [5.4, 3.14, 19.44], [3.13, 3.25, 19.66], [2.28, 7.35, 20.34], [0.01, 7.58, 20.4], [5.7, 9.78, 20.72], [3.17, 9.74, 20.77], [0.04, 3.97, 21.72], [2.58, 3.92, 21.77], [3.13, 6.12, 22.09], [5.4, 6.35, 22.16], [0.01, 0.52, 22.84], [2.28, 0.63, 23.05], [3.1, 2.58, 23.36], [5.23, 2.45, 23.51], [2.11, 7.11, 23.88], [6.22, 6.98, 24.03], [5.4, 8.93, 24.34], [3.13, 9.03, 24.55], [2.28, 3.2, 25.23], [0.01, 3.43, 25.3], [5.74, 5.66, 25.63], [3.24, 5.57, 25.62], [6.21, 0.06, 26.61], [2.52, 9.77, 26.53], [3.1, 2.01, 27.09], [5.35, 2.49, 27.26], [0.1, 6.29, 28.71], [2.25, 6.29, 27.97], [2.93, 8.29, 28.05], [5.07, 8.09, 28.14], [2.04, 3.28, 28.75], [6.23, 3.06, 29.19], [5.48, 4.85, 30.19], [3.12, 5.03, 29.8], [1.98, 9.05, 29.73], [6.12, 9.49, 29.41], [5.67, 1.42, 30.48], [3.26, 1.25, 29.68], [5.81, 4.87, 43.37], [2.69, 4.87, 42.18], [5.82, 6.53, 42.27], [1.53, 6.53, 42.3], [3.86, 6.53, 42.29], [5.82, 4.87, 41.05], [2.69, 4.87, 40.27], [5.82, 4.87, 39.11], [2.7, 6.53, 39.11], [4.65, 6.53, 39.12], [0.75, 6.53, 39.12], [2.7, 4.87, 37.93], [5.82, 4.87, 37.15], [2.69, 4.87, 35.97], [5.82, 6.51, 35.96], [1.52, 6.52, 35.98], [3.87, 6.52, 35.97], [5.84, 4.87, 34.74], [2.66, 4.87, 34.03], [5.79, 4.86, 32.74], [2.67, 6.53, 32.85], [4.63, 6.51, 32.79], [0.71, 6.54, 32.73], [2.63, 4.89, 31.66], [5.81, 8.19, 43.37], [2.69, 8.18, 42.18], [5.82, 9.84, 42.27], [1.53, 9.84, 42.3], [3.86, 9.84, 42.29], [5.82, 8.19, 41.05], [2.69, 8.18, 40.27], [5.82, 8.18, 39.11], [2.7, 9.84, 39.11], [4.65, 9.84, 39.12], [0.75, 9.84, 39.12], [2.7, 8.18, 37.93], [5.82, 8.18, 37.15], [2.69, 8.18, 36.0], [5.82, 9.85, 35.97], [1.52, 9.84, 35.99], [3.87, 9.84, 35.98], [5.83, 8.18, 34.81], [2.67, 8.16, 34.08], [5.78, 8.16, 32.88], [2.68, 9.81, 32.91], [4.62, 9.83, 32.87], [0.72, 9.8, 32.82], [2.89, 8.17, 31.81], [5.81, 1.56, 43.37], [2.69, 1.56, 42.18], [5.82, 3.22, 42.27], [1.53, 3.22, 42.3], [3.86, 3.22, 42.29], [5.82, 1.56, 41.05], [2.69, 1.56, 40.27], [5.82, 1.56, 39.11], [2.7, 3.22, 39.11], [4.65, 3.22, 39.12], [0.75, 3.22, 39.12], [2.7, 1.56, 37.93], [5.82, 1.56, 37.15], [2.69, 1.57, 35.99], [5.82, 3.22, 35.95], [1.52, 3.22, 35.98], [3.87, 3.22, 35.97], [5.83, 1.57, 34.79], [2.66, 1.57, 34.06], [5.8, 1.55, 32.81], [2.66, 3.22, 32.85], [4.6, 3.21, 32.81], [0.72, 3.22, 32.75], [2.57, 1.54, 31.76]], "relaxed_positions_A": [[0.29, 6.78, 7.54], [2.65, 6.35, 7.03], [3.24, 8.27, 8.02], [5.32, 8.93, 7.52], [0.27, 3.07, 8.82], [2.36, 3.08, 8.14], [3.09, 4.98, 8.62], [5.25, 4.91, 8.72], [2.05, 9.69, 9.23], [6.17, 9.51, 9.39], [5.31, 1.48, 9.76], [3.02, 1.75, 9.83], [2.29, 5.67, 10.52], [0.01, 5.9, 10.53], [5.7, 8.1, 10.95], [3.15, 8.06, 10.97], [0.06, 2.35, 11.99], [2.58, 2.3, 11.99], [3.13, 4.49, 12.29], [5.4, 4.72, 12.36], [0.01, 8.82, 13.04], [2.28, 8.92, 13.25], [3.1, 0.94, 13.56], [5.23, 0.81, 13.71], [2.11, 5.47, 14.08], [6.22, 5.34, 14.23], [5.4, 7.29, 14.54], [3.13, 7.4, 14.76], [2.28, 1.57, 15.44], [0.01, 1.8, 15.51], [5.7, 4.0, 15.82], [3.17, 3.95, 15.87], [0.04, 8.12, 16.82], [2.58, 8.07, 16.87], [3.13, 0.34, 17.19], [5.4, 0.57, 17.26], [0.01, 4.67, 17.94], [2.28, 4.77, 18.15], [3.1, 6.73, 18.46], [5.23, 6.6, 18.61], [2.11, 1.32, 18.98], [6.22, 1.19, 19.13], [5.4, 3.14, 19.44], [3.13, 3.25, 19.66], [2.28, 7.35, 20.34], [0.01, 7.58, 20.4], [5.7, 9.78, 20.72], [3.17, 9.74, 20.77], [0.04, 3.97, 21.72], [2.58, 3.92, 21.77], [3.13, 6.12, 22.09], [5.4, 6.35, 22.16], [0.01, 0.52, 22.84], [2.28, 0.63, 23.05], [3.1, 2.58, 23.36], [5.23, 2.45, 23.51], [2.11, 7.11, 23.88], [6.22, 6.98, 24.03], [5.4, 8.93, 24.34], [3.13, 9.03, 24.55], [2.28, 3.2, 25.23], [0.01, 3.43, 25.3], [5.72, 5.66, 25.63], [3.22, 5.58, 25.65], [6.2, 0.04, 26.61], [2.51, 9.77, 26.53], [3.11, 2.01, 27.06], [5.36, 2.51, 27.28], [0.09, 6.35, 28.78], [2.23, 6.28, 28.0], [2.89, 8.29, 28.07], [5.03, 8.09, 28.13], [2.05, 3.28, 28.74], [6.25, 3.07, 29.21], [5.49, 4.85, 30.22], [3.2, 4.99, 29.82], [1.92, 9.06, 29.73], [6.04, 9.47, 29.44], [5.68, 1.43, 30.5], [3.27, 1.22, 29.66], [5.8, 4.87, 43.36], [2.68, 4.87, 42.17], [5.81, 6.53, 42.25], [1.52, 6.53, 42.28], [3.85, 6.53, 42.28], [5.81, 4.87, 41.03], [2.68, 4.87, 40.25], [5.81, 4.87, 39.09], [2.69, 6.53, 39.09], [4.64, 6.53, 39.1], [0.74, 6.53, 39.1], [2.69, 4.87, 37.91], [5.81, 4.87, 37.13], [2.69, 4.87, 35.96], [5.82, 6.51, 35.95], [1.52, 6.52, 35.96], [3.86, 6.52, 35.95], [5.84, 4.87, 34.75], [2.67, 4.86, 34.01], [5.81, 4.86, 32.75], [2.69, 6.53, 32.85], [4.64, 6.51, 32.82], [0.74, 6.54, 32.74], [2.63, 4.89, 31.67], [5.8, 8.18, 43.36], [2.68, 8.18, 42.17], [5.81, 9.84, 42.25], [1.52, 9.84, 42.28], [3.85, 9.84, 42.28], [5.81, 8.18, 41.03], [2.68, 8.18, 40.25], [5.81, 8.18, 39.09], [2.69, 9.84, 39.09], [4.64, 9.84, 39.1], [0.74, 9.84, 39.1], [2.69, 8.18, 37.91], [5.81, 8.18, 37.13], [2.69, 8.18, 35.97], [5.82, 9.85, 35.96], [1.52, 9.84, 35.97], [3.86, 9.84, 35.96], [5.85, 8.18, 34.81], [2.67, 8.16, 34.05], [5.81, 8.16, 32.89], [2.69, 9.81, 32.9], [4.64, 9.82, 32.88], [0.74, 9.8, 32.82], [2.91, 8.15, 31.78], [5.8, 1.56, 43.36], [2.68, 1.56, 42.17], [5.81, 3.22, 42.25], [1.52, 3.22, 42.28], [3.85, 3.22, 42.28], [5.81, 1.56, 41.03], [2.68, 1.56, 40.25], [5.81, 1.56, 39.09], [2.69, 3.21, 39.09], [4.64, 3.22, 39.1], [0.74, 3.22, 39.1], [2.69, 1.56, 37.91], [5.81, 1.56, 37.13], [2.69, 1.56, 35.97], [5.82, 3.22, 35.94], [1.52, 3.22, 35.97], [3.87, 3.22, 35.95], [5.84, 1.56, 34.79], [2.67, 1.57, 34.04], [5.81, 1.55, 32.81], [2.67, 3.21, 32.85], [4.62, 3.21, 32.83], [0.74, 3.21, 32.78], [2.62, 1.54, 31.75]], "largest_force_eV_per_A": 0.02}, "run_times": ["structure search with the learned potential PET-MAD and D3 (152 atoms): 370 s on 16 vCPUs (AMD EPYC).", "r²SCAN+rVV10 potentials and edges of a bulk crystal in our DFT code (16 atoms): 8 s on 16 vCPUs (AMD EPYC).", "HSE06 band edges of a bulk crystal in our DFT code (16 atoms): 9 s on 16 vCPUs (AMD EPYC).", "r²SCAN+rVV10 relaxation of a slab in our DFT code, 3 runs (72 to 152 atoms): 110 to 624 s each on 16 vCPUs (Intel Xeon).", "r²SCAN+rVV10 single point of a slab in our DFT code (152 atoms): 333 s on 60 vCPUs (Intel Xeon).", "r²SCAN+rVV10 single point of a slab in our DFT code, 2 runs (72 to 80 atoms): 116 to 678 s each on 16 vCPUs (Intel Xeon)."]}